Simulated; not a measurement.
{"material": "I4/mmm Sr₂ZnN₂(001) on Pnma CaTiO₃(010)", "family": "junctions of semiconductors and insulators", "design": {"substrate": "CaTiO3", "film": "Sr2ZnN2", "fit": 1}, "method": "One abrupt interface between two stoichiometric slabs in vacuum, at 0 K, with the film strained to the substrate. Indices are on the axes of each space group's standard setting. Each crystal was relaxed beforehand in r²SCAN+rVV10 in VASP. The learned potential PET-MAD ranked its faces and endings, and with D3 chose the arrangement, and but for magnetic metals and some other magnets set the film's thinning and inner displacements and each slab's far face, which DFT holds as they are. r²SCAN+rVV10 in our DFT code (PAW, 480 eV, dipole correction) relaxed up to 6 Å on each side of the interface, and the same atoms of each slab alone, for up to three pairs of endings. The values are those of the pair with the highest work of separation less the cost of its two cuts, which is the potential's less what the bare slabs gain in DFT. Band edges are those of the unstrained bulk crystals in HSE06, plus any spin–orbit shift from r²SCAN in VASP, lined up by the atoms' potentials in each slab's middle, and followed to the interface along any field there.", "check_against_measurements": {"summary": "The valence offsets were compared with published measurements on 103 pairs, whatever face was measured, and the conduction offsets on 40, many of them derived from measured gaps. They were 0.91 and 0.93 eV off (root mean square). Half of the valence offsets were within 0.38 eV, but 19 missed by over 1 eV, and the worst by 3.9 eV. Sorted afterwards, those with a face that is said to be made neutral by a partly filled plane, or with a warning of a field, did no better than predicting no change, and those with a gap of over 6 eV were about 1.2 eV off. The work and the dipole are unchecked. About a fifth of the library was added after this comparison: most of its magnets, ordered alloys and semimetals, every crystal of over 24 atoms, and those with Pr, Nd or a noble gas.", "properties": {"valence offset": {"bar": "missed, with a mean error in a change of 0.92 eV, against a bar of 0.35 and 1.76 for predicting no change", "least_change_taken_as_resolved": "0.95 eV"}, "conduction offset": {"bar": "missed, with a mean error in a change of 0.70 eV, against a bar of 0.35 and 1.42 for predicting no change", "least_change_taken_as_resolved": "0.95 eV"}}}, "known_limit": "Our DFT code often warns that a k-mesh, which is shifted off Γ, lacks the crystal's symmetry. For 107 bulk crystals with that warning, the HSE06 gaps were within 0.1 eV of VASP's. Its effect on the slabs is untested.", "warnings": ["Nothing tests how far the two crystals would react in time, or whether this interface could be grown. Other faces, endings or oxygen contents can give very different values."], "caution": "Some of these results are doubtful; see the notes after them.", "substrate": {"formula": "CaTiO3", "space_group": "Pnma", "lattice_lengths_A": [5.444, 7.62, 5.363], "face": "(010)", "cells_in_the_ending": 1, "outer_planes_before_relaxing": "O₂, Ti₂ at 0.3 Å, O₂ at 0.6 Å, Ca₂O₂ at 2.2 Å", "on_the_relaxed_bare_face": "each element's outermost atom lies at a depth of 0.0 Å for O, 0.4 Å for Ti and 2.0 Å for Ca", "hse06_gap_eV": 3.93, "r2scan_rvv10_gap_without_spin_orbit_coupling_eV": 2.82, "spin_orbit_coupling_included": false, "bare_ionisation_energy_eV": 7.65, "bare_electron_affinity_eV": 3.72}, "film": {"formula": "Sr2ZnN2", "space_group": "I4/mmm", "lattice_lengths_A": [3.841, 3.841, 12.784], "face": "(001)", "cells_in_the_ending": 1, "outer_planes_before_relaxing": "SrN, Zn at 2.0 Å", "on_the_relaxed_bare_face": "each element's outermost atom lies at a depth of 0.0 Å for Sr, 0.2 Å for N and 2.1 Å for Zn", "note": "The lattice lengths are the unstrained crystal's, and the bare levels the strained film's.", "hse06_gap_eV": 1.62, "r2scan_rvv10_gap_without_spin_orbit_coupling_eV": 1.08, "spin_orbit_coupling_included": true, "bare_ionisation_energy_eV": 2.16, "bare_electron_affinity_eV": 0.54}, "fit": "2 cells of Sr₂ZnN₂(001) on 1 of CaTiO₃(010), with [110] along [001], in 29.2 Å² and 90 atoms; the film is strained by +0.2% and −1.3% in the plane and +0.4% along its normal", "values": {"valence_offset_eV": 1.52, "conduction_offset_eV": -0.78, "work_of_separation_J_per_m2": 3.04, "shortest_distance_across_A": 2.07, "interface_dipole_eV": -3.97, "alignment": "straddling (type I), with the lower conduction edge in Sr₂ZnN₂ and the higher valence edge in Sr₂ZnN₂"}, "standard_errors": {}, "definitions": {"valence_offset_eV": "The film's valence edge less the substrate's.", "conduction_offset_eV": "The film's conduction edge less the substrate's.", "work_of_separation_J_per_m2": "The energy to part the interface into two relaxed slabs, with the film still strained.", "shortest_distance_across_A": "The shortest distance between an atom of the substrate and one of the film.", "interface_dipole_eV": "How far joining raises the film's levels against the substrate's, from where a common vacuum level puts them."}, "search": ["the learned potential PET-MAD, with D3's dispersion, relaxed 32 placings of 2 pairs of endings, and has a work of separation of 3.15 J/m² for this one", "CaTiO₃ ends, before relaxing and in one cell of its face, in O₂, Ti₂ at 0.3 Å, O₂ at 0.6 Å, Ca₂O₂ at 2.2 Å", "Sr₂ZnN₂ ends, before relaxing and in one cell of its face, in SrN, Zn at 2.0 Å"], "other_endings": ["in the same DFT with CaTiO₃ ending in Ca₂O₂, O₂ at 1.6 Å, Ti₂ at 1.9 Å, O₂ at 2.2 Å, which ranks 1.18 J/m² behind: valence offset +2.11 eV, conduction offset −0.20 eV, dipole −0.99 eV and work of separation 1.85 J/m², with a bare ionisation energy of 5.26 eV for CaTiO₃ and Sr–O nearest across (its joined cell's furthest atom, of Ca, moved 0.15 Å; less sure, for states deep in a bare slab's gap)"], "bonding": "shortest distance across 2.07 Å (N–Ti, the film's atom first); contacts within 1.17 times their covalent radii and 0.7 Å of both atoms' shortest: N–Ti 6.9 per nm² at 2.07–2.08 Å, Sr–O 27.4 per nm² at 2.40–2.94 Å", "structure": {"cell_A": [[5.363, 0.0, 0.0], [0.0, 5.444, 0.0], [0.0, 0.0, 56.0]], "symbols": "Ca Ca O O O O Ti Ti O O Ca Ca O O O O Ti Ti O O Ca Ca O O O O Ti Ti O O Ca Ca O O O O Ti Ti O O Ca Ca O O O O Ti Ti O O Sr N Zn N Sr Sr N Zn N Sr Sr N Zn N Sr Sr N Zn N Sr Sr N Zn N Sr Sr N Zn N Sr Sr N Zn N Sr Sr N Zn N Sr", "substrate_atoms": 50, "positions_from_the_learned_potential_A": [[2.77, 0.26, 7.04], [5.28, 2.98, 7.05], [3.03, 2.59, 6.84], [5.02, 5.31, 6.84], [1.1, 1.6, 8.45], [1.59, 4.32, 8.45], [0.0, 0.05, 8.69], [2.68, 2.78, 8.69], [4.27, 3.81, 9.0], [3.78, 1.09, 9.0], [2.71, 5.23, 10.67], [5.34, 2.51, 10.67], [2.29, 2.82, 10.65], [0.4, 0.1, 10.65], [3.8, 1.14, 12.23], [4.24, 3.86, 12.23], [2.68, 2.72, 12.53], [0.0, 0.0, 12.53], [1.56, 4.3, 12.84], [1.12, 1.58, 12.84], [2.64, 0.22, 14.44], [0.04, 2.95, 14.44], [3.09, 2.62, 14.44], [4.95, 5.34, 14.44], [1.12, 1.58, 16.04], [1.56, 4.3, 16.04], [0.0, 0.0, 16.34], [2.68, 2.72, 16.34], [4.24, 3.86, 16.65], [3.8, 1.14, 16.65], [2.73, 5.22, 18.25], [5.32, 2.5, 18.25], [2.27, 2.82, 18.25], [0.41, 0.1, 18.25], [3.78, 1.12, 19.87], [4.25, 3.85, 19.87], [2.68, 2.71, 20.17], [0.02, 5.44, 20.17], [1.58, 4.32, 20.42], [1.09, 1.6, 20.42], [2.68, 0.19, 22.04], [0.01, 2.91, 22.04], [3.0, 2.63, 22.04], [5.04, 5.35, 22.04], [1.15, 1.55, 23.78], [1.52, 4.27, 23.78], [5.34, 0.0, 24.03], [2.69, 2.73, 24.03], [4.2, 3.9, 24.06], [3.84, 1.18, 24.06], [2.69, 2.62, 49.16], [2.69, 5.34, 48.87], [2.69, 5.34, 47.05], [2.68, 5.34, 45.22], [2.68, 2.62, 45.04], [2.69, 5.34, 42.69], [2.69, 2.62, 42.48], [2.68, 2.62, 40.66], [2.69, 2.62, 38.83], [2.69, 5.34, 38.62], [2.69, 2.62, 36.27], [2.69, 5.34, 36.07], [2.68, 5.34, 34.24], [2.69, 5.34, 32.41], [2.69, 2.62, 32.21], [2.68, 5.34, 29.87], [2.68, 2.61, 29.66], [2.65, 2.65, 27.86], [2.6, 2.71, 26.05], [2.68, 5.39, 25.75], [0.01, 5.34, 49.16], [0.01, 2.62, 48.87], [0.01, 2.62, 47.05], [0.0, 2.61, 45.22], [0.0, 5.34, 45.04], [0.0, 2.62, 42.69], [0.0, 5.34, 42.48], [0.0, 5.34, 40.66], [0.0, 5.34, 38.83], [0.0, 2.62, 38.62], [0.0, 5.34, 36.27], [0.0, 2.62, 36.07], [0.0, 2.62, 34.24], [0.0, 2.62, 32.41], [0.0, 5.34, 32.21], [0.0, 2.62, 29.87], [5.36, 5.33, 29.66], [0.03, 5.38, 27.86], [0.07, 5.44, 26.05], [5.35, 2.67, 25.75]], "relaxed_positions_A": [[2.77, 0.26, 7.04], [5.28, 2.98, 7.05], [3.03, 2.59, 6.84], [5.02, 5.31, 6.84], [1.1, 1.6, 8.45], [1.59, 4.32, 8.45], [0.0, 0.05, 8.69], [2.68, 2.78, 8.69], [4.27, 3.81, 9.0], [3.78, 1.09, 9.0], [2.71, 5.23, 10.67], [5.34, 2.51, 10.67], [2.29, 2.82, 10.65], [0.4, 0.1, 10.65], [3.8, 1.14, 12.23], [4.24, 3.86, 12.23], [2.68, 2.72, 12.53], [0.0, 0.0, 12.53], [1.56, 4.3, 12.84], [1.12, 1.58, 12.84], [2.64, 0.22, 14.44], [0.04, 2.95, 14.44], [3.09, 2.62, 14.44], [4.95, 5.34, 14.44], [1.12, 1.58, 16.04], [1.56, 4.3, 16.04], [0.0, 0.0, 16.34], [2.68, 2.72, 16.34], [4.24, 3.86, 16.65], [3.8, 1.14, 16.65], [2.73, 5.22, 18.25], [5.32, 2.5, 18.25], [2.27, 2.82, 18.25], [0.41, 0.1, 18.25], [3.78, 1.13, 19.87], [4.26, 3.85, 19.87], [2.67, 2.71, 20.15], [0.02, 5.43, 20.15], [1.58, 4.33, 20.43], [1.1, 1.6, 20.43], [2.68, 0.19, 22.04], [0.01, 2.92, 22.04], [3.0, 2.64, 22.05], [5.04, 5.36, 22.05], [1.17, 1.54, 23.8], [1.52, 4.26, 23.79], [5.34, 0.01, 24.0], [2.7, 2.73, 24.0], [4.19, 3.91, 24.07], [3.85, 1.19, 24.07], [2.69, 2.64, 49.18], [2.69, 5.36, 48.89], [2.69, 5.36, 47.07], [2.68, 5.35, 45.24], [2.68, 2.63, 45.06], [2.69, 5.36, 42.71], [2.69, 2.63, 42.5], [2.68, 2.63, 40.68], [2.68, 2.63, 38.85], [2.68, 5.36, 38.64], [2.69, 2.63, 36.29], [2.69, 5.36, 36.09], [2.68, 5.36, 34.26], [2.68, 5.35, 32.43], [2.68, 2.63, 32.23], [2.69, 5.36, 29.88], [2.69, 2.63, 29.69], [2.66, 2.66, 27.88], [2.61, 2.71, 26.08], [2.68, 5.4, 25.76], [0.01, 5.36, 49.18], [0.01, 2.64, 48.89], [0.0, 2.63, 47.07], [0.0, 2.63, 45.24], [-0.0, 5.36, 45.06], [0.0, 2.63, 42.71], [0.0, 5.36, 42.5], [0.0, 5.36, 40.68], [0.0, 5.35, 38.85], [0.0, 2.63, 38.64], [0.0, 5.36, 36.29], [0.0, 2.63, 36.09], [0.0, 2.63, 34.26], [0.0, 2.63, 32.43], [0.0, 5.36, 32.23], [-0.0, 2.64, 29.88], [5.36, 5.35, 29.69], [0.02, 5.38, 27.88], [0.06, 5.43, 26.08], [5.36, 2.67, 25.76]], "largest_force_eV_per_A": 0.024}, "notes_on_the_results": {"warnings": ["Alone, the slab of Sr₂ZnN₂ has states deep in its gap, as a face that isn't fully reconstructed does. Its bare levels, the dipole and the work may therefore be far from a real surface's, and so may the line-up where the crystals hardly bond."]}, "run_times": ["structure search with the learned potential PET-MAD and D3 (90 atoms): 162 s on 16 vCPUs (AMD EPYC).", "r²SCAN+rVV10 potentials and edges of a bulk crystal in our DFT code, 2 runs (5 to 20 atoms): 4 to 10 s each on 16 vCPUs (AMD EPYC).", "HSE06 band edges of a bulk crystal in our DFT code (20 atoms): 12 s on 60 vCPUs (AMD EPYC).", "HSE06 band edges of a bulk crystal in our DFT code (5 atoms): 6 s on 16 vCPUs (AMD EPYC).", "r²SCAN+rVV10 relaxation of a slab in our DFT code, 5 runs (40 to 90 atoms): 32 to 294 s each on 16 vCPUs (AMD EPYC, Intel Xeon).", "r²SCAN+rVV10 single point of a slab in our DFT code, 5 runs (40 to 90 atoms): 15 to 104 s each on 16 vCPUs (AMD EPYC, Intel Xeon)."]}